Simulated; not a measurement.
{"series": "Single impacts of Xe at 50 eV on Si(100)-(2×1), with one Cl on each dimer atom, along the normal", "what_changes": "the aim", "about": "These values are gathered from the members' own records, and the series may have further members that aren't given here. A pair of members is compared in the methods that have both. The methods disagree on it if two put it in opposite orders, each by more than any stated margin, and it's otherwise too close to tell if one is within that margin. Signs are counted likewise. A percentage is null where the mean size is within the margin. Agreement between methods doesn't show that they're right.", "quantities": [{"quantity": "the projectile's greatest depth beneath the host's highest atom, in Å", "methods_and_checks": ["Each value is from one trajectory of a neutral atom into a slab at rest, by Born–Oppenheimer dynamics in VASP in the functional that is named. It hasn't been checked against measurements."], "members": [{"member": "a point 0.1 Å from the highest Si atom", "note": "Its own record lists a doubt.", "r²SCAN": 1.76}, {"member": "point 1 of an evenly scattered sequence", "note": "Its own record lists a doubt.", "r²SCAN": 7.43}]}, {"quantity": "the greatest kinetic energy of any of the slab's atoms, in eV", "methods_and_checks": ["Each value is from one trajectory of a neutral atom into a slab at rest, by Born–Oppenheimer dynamics in VASP in the functional that is named. It hasn't been checked against measurements."], "members": [{"member": "a point 0.1 Å from the highest Si atom", "note": "Its own record lists a doubt.", "r²SCAN": 23.48}, {"member": "point 1 of an evenly scattered sequence", "note": "Its own record lists a doubt.", "r²SCAN": 17.06}]}, {"quantity": "the potential energy at the step with the greatest force on the projectile, in eV", "methods_and_checks": ["Single points in VASP on structures from one r²SCAN trajectory for each member, counted from the slab at rest and the projectile far away. All the methods share those structures, and what an impact leaves is partly chance, so their agreement doesn't make a jump between members a trend. No such energy has been checked against a measurement."], "members": [{"member": "a point 0.1 Å from the highest Si atom", "note": "Its own record lists a doubt.", "r²SCAN": 11.4, "r²SCAN+rVV10": 11.2, "PBEsol": 10.53, "RPBE": 11.53, "HSE06": 11.47}, {"member": "point 1 of an evenly scattered sequence", "note": "Its own record lists a doubt.", "r²SCAN": 15.97, "r²SCAN+rVV10": 15.62, "PBEsol": 14.58, "RPBE": 16.62, "HSE06": 15.99}], "agreement": {"margin": 0.2, "all methods": {"on_each_member's_sign": {"agree": 2, "disagree": 0}, "on_each_pair's_order": {"agree": 1, "disagree": 0}}, "r²SCAN+rVV10 against r²SCAN": {"on_each_member's_sign": {"agree": 2, "disagree": 0}, "on_each_pair's_order": {"agree": 1, "disagree": 0}, "mean_difference": -0.275, "mean_absolute_difference_as_percent_of_the_mean_size": 2.0, "mean_absolute_difference_in_changes_between_members_as_percent_of_their_mean_size": 3.3}, "PBEsol against r²SCAN": {"on_each_member's_sign": {"agree": 2, "disagree": 0}, "on_each_pair's_order": {"agree": 1, "disagree": 0}, "mean_difference": -1.13, "mean_absolute_difference_as_percent_of_the_mean_size": 8.3, "mean_absolute_difference_in_changes_between_members_as_percent_of_their_mean_size": 11.4}, "RPBE against r²SCAN": {"on_each_member's_sign": {"agree": 2, "disagree": 0}, "on_each_pair's_order": {"agree": 1, "disagree": 0}, "mean_difference": 0.39, "mean_absolute_difference_as_percent_of_the_mean_size": 2.8, "mean_absolute_difference_in_changes_between_members_as_percent_of_their_mean_size": 11.4}, "HSE06 against r²SCAN": {"on_each_member's_sign": {"agree": 2, "disagree": 0}, "on_each_pair's_order": {"agree": 1, "disagree": 0}, "mean_difference": 0.045, "mean_absolute_difference_as_percent_of_the_mean_size": 0.3, "mean_absolute_difference_in_changes_between_members_as_percent_of_their_mean_size": 1.1}}}]}